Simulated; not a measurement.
{"formula": "Rb2In2SnO6", "space_group": "C2/m", "property": "Bader charges", "method": {"name": "r²SCAN, with Bader's analysis of the density", "program": "our DFT code", "known_error": "In our tests on over 100 crystals, our DFT code's and VASP's mean charges of an element differed by 0.01 e in the median, and by about 0.3 e at most, in perchlorates, where our DFT code's match a calculation with all the electrons."}, "notes": ["A Bader charge is not an oxidation state: in a salt it's usually smaller, and in an alloy it also counts how the atoms share the space.", "Our own script averages the atoms' charges, and gives any maximum of the density on a bond between two like atoms of a non-metal or metalloid to those atoms.", "The values leave out spin–orbit coupling.", "The remaining notes are on the crystal's structure and ground state.", "The gap in r²SCAN is typically 20 to 30% too narrow, by our tests."], "structure": {"cell": {"a": 5.651, "b": 9.738, "c": 6.855, "beta": 106.56}, "sites": [["Rb", "4g", 0, 0.169, 0], ["In", "4h", 0, 0.3345, 0.5], ["Sn", "2c", 0, 0, 0.5], ["O", "4i", 0.2601, 0, 0.3348], ["O", "8j", 0.2156, 0.1609, 0.6661]], "relaxed_in": "r²SCAN", "starting_structure": "a guess, made by putting other elements into another crystal's structure, and relaxing or resizing it with learned potentials"}, "values": {"mean_charges_e": {"Rb": 0.86, "In": 1.9, "Sn": 2.47, "O": -1.33}, "mean_basin_volumes_Å3": {"Rb": 23.9, "In": 12.2, "Sn": 10.4, "O": 15.4}}, "ground_state": {"method": "r²SCAN", "program": "our DFT code", "energy_above_hull_meV_per_atom": 0, "magnetic_order": "none"}, "notes_on_the_results": {"notes": ["The basins leave out 3% of the cell, where the density is under 0.001 electrons per bohr³."]}, "run_times": {"this_property": ["Our DFT code, r²SCAN single point with Bader charges (11 atoms, 245 k-points): 40 s on 4 vCPUs (Intel Xeon)."]}}